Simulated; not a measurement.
{"formula": "BaAg4S3", "space_group": "Cmcm", "property": "elastic stiffness", "method": {"name": "r²SCAN, from the stresses under small strains with the atoms relaxed, at 0 K", "program": "dft", "known_error": "In our tests of r²SCAN on semiconductors and insulators without moments, the bulk modulus was typically 6% from the measured one (167 crystals), and the shear modulus 4%, mostly too high (57)."}, "notes": ["The remaining notes are on the crystal's structure and ground state.", "r²SCAN puts Cu's and Ag's filled d levels too high, so such a compound's gap is typically 0.6 to 1.1 eV too narrow, and can close."], "caution": "Some of these results are doubtful; see the notes after them.", "structure": {"cell": {"a": 4.302, "b": 14.518, "c": 11.358}, "sites": [["Ag", "8f", 0, 0.0036, 0.128], ["Ag", "8f", 0, 0.3897, 0.5222], ["Ba", "4c", 0, 0.2553, 0.25], ["S", "4c", 0, 0.5825, 0.25], ["S", "8f", 0, 0.1606, 0.5687]], "relaxed_in": "r²SCAN", "starting_structure": "a guess, made by putting other elements into another crystal's structure, and relaxing or resizing it with learned potentials"}, "values": {"bulk_modulus_GPa": null, "shear_modulus_GPa": null, "young_modulus_GPa": null, "poisson_ratio": null, "elastically_stable": null, "elastic_constants_GPa": null, "density_g_per_cm3": 6.23}, "ground_state": {"method": "r²SCAN", "program": "dft", "energy_above_hull_meV_per_atom": 33, "magnetic_order": "none"}, "notes_on_the_results": {"notes": ["A strain of about 1% moves atoms by up to 0.87 Å, and that cell ends about 12 meV per atom below the relaxed crystal. So the crystal is unstable, or only a small barrier keeps it from a lower structure, and there are no reliable elastic constants. Atoms of the site Ag1, counting that element's sites in the structure's order, move furthest, one of them roughly along a, under the strain ε₂ = +1%, ε₅ = −1.5% (x along a and y in the plane of a and b).", "A linear fit to the stresses all the same gives, in GPa, C₁₁ = 105, C₁₂ = 38.4, C₁₃ = 31.0, C₂₂ = 50.2, C₂₃ = 34.2, C₃₃ = 37.8, C₄₄ = −8.1, C₅₅ = −66.3, C₆₆ = −24.8 (atoms relaxed under strains of about 1%, x along a and y in the plane of a and b). By those the crystal would be mechanically unstable, but such a fit can't show that it is. These numbers may be far off, and don't count as results.", "That fit includes the lower structure's stress, so its numbers aren't this crystal's."]}, "run_times": {"this_property": ["r²SCAN relaxation in a fixed cell for the elastic constants, 6 runs (16 atoms, 180 k-points): from 30 s (6 steps) to 77 s (9 steps) on 16 vCPUs (AMD EPYC), summing to 6.2 min."]}}